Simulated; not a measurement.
{"material": "Pmn2₁ WTe₂(001) on F-43m AlAs(110)", "family": "metals on semiconductors and insulators", "design": {"substrate": "AlAs", "film": "WTe2", "fit": 1}, "method": "One abrupt interface between two stoichiometric slabs in vacuum, at 0 K, with the film strained to the substrate. Indices are on the axes of each space group's standard setting. Each crystal was relaxed beforehand in r²SCAN+rVV10 in VASP. The learned potential PET-MAD ranked its faces and endings, and with D3 chose the arrangement, and but for magnetic metals and some other magnets set the film's thinning and inner displacements and each slab's far face, which DFT holds as they are. r²SCAN+rVV10 in our DFT code (PAW, 480 eV, dipole correction) relaxed up to 6 Å on each side of the interface, and the same atoms of each slab alone, for up to three pairs of endings. The values are those of the pair with the highest work of separation less the cost of its two cuts, which is the potential's less what the bare slabs gain in DFT. Band edges are those of the unstrained bulk crystals in HSE06, plus any spin–orbit shift from r²SCAN in VASP, lined up by the atoms' potentials in each slab's middle, and followed to the interface along any field there.", "check_against_measurements": {"summary": "The barriers were compared with published measurements on 249 pairs, whatever face was measured and with a pair's two barriers related by its measured gap, and were 0.45 eV off for electrons and 0.53 for holes (root mean square), with the largest misses on wide gaps. Their differences between two substrates under one metal beat predicting none, though for electrons only narrowly without the gaps of over 5 eV, but those between two metals on one substrate didn't: they were 0.44 eV off against 0.38, though 70% of those measured at 0.2 eV or more had the right sign. The works were compared with those of 62 pairs, mostly from liquid drops on ceramics or glass and then raised by 28% (the median by which the solid metals' calculated surface energies exceed their liquids' measured surface tensions), and were 0.76 J/m² too high on average, most of all on nitrides, SiC and diamond, and their differences were worse than predicting none (1.04 against 0.54 J/m²). The dipole is unchecked. Where two metals' barriers were calculated to differ by 0.65 eV or more, the measured difference was typically a third of that, so a ranking of metals is the calculation's, and may not hold in real contacts. The 25 electron barriers that were calculated at 0.6 eV or less, with 1.5 eV or more for holes, were 0.5 eV too low on average. About a fifth of the library was added after this comparison: most of its magnets, ordered alloys and semimetals, every crystal of over 24 atoms, and those with Pr, Nd or a noble gas. Eleven electron barriers with those metals, seven of them Cr's, were then 0.77 eV off, or 0.43 without Cr on BN, which was 2.2 eV too low. Three more were stopped unfinished.", "properties": {"electron barrier": {"bar": "missed, with an error in a change of substrate of 0.63 eV, against a bar of 0.40 and 1.31 for predicting no change", "least_change_taken_as_resolved": "0.65 eV"}, "hole barrier": {"bar": "missed, with an error in a change of substrate of 0.80 eV, against a bar of 0.40 and 1.71 for predicting no change", "least_change_taken_as_resolved": "0.8 eV"}}, "failed": {"a barrier's change between two metals on one substrate": "an error of 0.44 eV, against a bar of 0.40 and 0.38 for predicting no change", "work of separation": "an error in a change of 1.04 J/m², against a bar of 0.45 and 0.54 for predicting no change"}}, "known_limit": "Against measurements of liquid metals on crystals with a gap, this method's works of separation did worse than predicting no change. They are those of ideal, clean faces, and can be many times the measured ones, above all on diamond, SiC and nitrides. Our DFT code often warns that a k-mesh, which is shifted off Γ, lacks the crystal's symmetry. For 107 bulk crystals with that warning, the HSE06 gaps were within 0.1 eV of VASP's. Its effect on the slabs is untested.", "warnings": ["Nothing tests how far the two crystals would react in time, or whether this interface could be grown. Other faces, endings or oxygen contents can give very different values."], "caution": "Some of these results are doubtful; see the notes after them.", "substrate": {"formula": "AlAs", "space_group": "F-43m", "lattice_lengths_A": [5.667, 5.667, 5.667], "face": "(110)", "cells_in_the_ending": 1, "outer_planes_before_relaxing": "AlAs, AlAs at 2.0 Å", "on_the_relaxed_bare_face": "each element's outermost atom lies at a depth of 0.0 Å for As and 0.7 Å for Al", "hse06_gap_eV": 1.98, "r2scan_rvv10_gap_without_spin_orbit_coupling_eV": 1.76, "spin_orbit_coupling_included": true, "bare_ionisation_energy_eV": 5.74, "bare_electron_affinity_eV": 3.76}, "film": {"formula": "WTe2", "space_group": "Pmn2_1", "lattice_lengths_A": [3.497, 6.279, 14.387], "face": "(001)", "cells_in_the_ending": 1, "outer_planes_before_relaxing": "Te, Te at 0.6 Å, W₂ at 2.1 Å", "on_the_relaxed_bare_face": "each element's outermost atom lies at a depth of 0.0 Å for Te and 2.0 Å for W", "note": "The lattice lengths are the unstrained crystal's, and the bare levels the strained film's.", "bare_work_function_eV": 4.59}, "fit": "6 cells of WTe₂(001) on 6 of AlAs(110), with [100] along [1-1-2], in 136.3 Å² and 180 atoms; the film is strained by +4.2% and −0.8% in the plane and −1.1% along its normal", "values": {"electron_barrier_eV": 0.87, "hole_barrier_eV": 1.11, "work_of_separation_J_per_m2": 0.23, "shortest_distance_across_A": 3.58, "interface_dipole_eV": -0.04}, "standard_errors": {}, "definitions": {"electron_barrier_eV": "The substrate's conduction edge less the Fermi level.", "hole_barrier_eV": "The Fermi level less the substrate's valence edge.", "work_of_separation_J_per_m2": "The energy to part the interface into two relaxed slabs, with the film still strained.", "shortest_distance_across_A": "The shortest distance between an atom of the substrate and one of the film.", "interface_dipole_eV": "How far joining raises the film's levels against the substrate's, from where a common vacuum level puts them."}, "search": ["the learned potential PET-MAD, with D3's dispersion, relaxed 32 placings, and has a work of separation of 0.26 J/m² for this one", "AlAs ends, before relaxing and in one cell of its face, in AlAs, AlAs at 2.0 Å", "WTe₂ ends, before relaxing and in one cell of its face, in Te, Te at 0.6 Å, W₂ at 2.1 Å"], "other_endings": [], "bonding": "shortest distance across 3.58 Å (Te–As, the film's atom first); contacts within 1.17 times their covalent radii and 0.7 Å of both atoms' shortest: none", "structure": {"cell_A": [[4.007, 5.667, 0.0], [-16.029, 11.334, 0.0], [0.0, 0.0, 44.8]], "symbols": "Al As Al As Al As Al As Al As Al As Al As Al As Al As Al As Al As Al As Al As Al As Al As Al As Al As Al As Al As Al As Al As Al As Al As Al As Al As Al As Al As Al As Al As Al As Al As Al As Al As Al As Al As Al As Al As Al As Al As Al As Al As Al As Al As Al As Al As Al As Al As Al As Al As Al As Al As Al As Al As Al As Te Te W W Te Te Te Te W W Te Te Te Te W W Te Te Te Te W W Te Te Te Te W W Te Te Te Te W W Te Te Te Te W W Te Te Te Te W W Te Te Te Te W W Te Te Te Te W W Te Te Te Te W W Te Te Te Te W W Te Te", "substrate_atoms": 108, "positions_from_the_learned_potential_A": [[-12.03, 10.91, 7.76], [-10.02, 15.41, 7.08], [-10.02, 14.18, 9.21], [-12.02, 12.76, 9.32], [-12.02, 11.32, 11.32], [-10.02, 15.56, 11.28], [-10.02, 14.17, 13.3], [-12.02, 12.75, 13.3], [-12.02, 11.33, 15.31], [-14.03, 9.92, 15.31], [-10.02, 14.17, 17.31], [-12.02, 12.75, 17.31], [-12.02, 11.33, 19.3], [-10.02, 15.57, 19.33], [-10.02, 14.19, 21.39], [-12.02, 12.76, 21.31], [-12.0, 10.92, 22.88], [-10.03, 15.45, 23.5], [-4.01, 10.91, 7.76], [-6.01, 9.75, 7.08], [-6.01, 8.52, 9.21], [-8.02, 7.09, 9.32], [-4.01, 11.32, 11.32], [-6.01, 9.89, 11.28], [-6.01, 8.5, 13.3], [-8.01, 7.08, 13.3], [-8.01, 5.67, 15.31], [-6.01, 9.92, 15.31], [-6.01, 8.5, 17.31], [-8.01, 7.08, 17.31], [-4.01, 11.32, 19.29], [-6.02, 9.9, 19.33], [-6.02, 8.52, 21.38], [-8.01, 7.09, 21.29], [-4.0, 10.91, 22.85], [-6.02, 9.76, 23.5], [-8.02, 10.91, 7.76], [-10.02, 9.75, 7.08], [-10.02, 8.52, 9.21], [-8.02, 12.76, 9.32], [-8.01, 11.32, 11.32], [-10.02, 9.89, 11.28], [-10.02, 8.5, 13.3], [-8.01, 12.75, 13.3], [-8.01, 11.33, 15.31], [-10.02, 9.92, 15.31], [-10.02, 8.5, 17.31], [-8.01, 12.75, 17.31], [-8.02, 11.32, 19.29], [-10.02, 9.9, 19.33], [-10.02, 8.5, 21.38], [-8.02, 12.76, 21.31], [-8.02, 10.92, 22.86], [-10.01, 9.71, 23.51], [-4.01, 5.24, 7.76], [-2.01, 9.75, 7.08], [-2.0, 8.52, 9.21], [-4.01, 7.09, 9.32], [-4.01, 5.65, 11.32], [-2.0, 9.89, 11.28], [-2.0, 8.5, 13.3], [-4.01, 7.08, 13.3], [-4.01, 5.67, 15.31], [-6.01, 4.25, 15.31], [-2.0, 8.5, 17.31], [-4.01, 7.08, 17.31], [-4.01, 5.66, 19.29], [-2.0, 9.9, 19.33], [-2.0, 8.52, 21.39], [-4.01, 7.11, 21.29], [-4.02, 5.27, 22.84], [-2.0, 9.75, 23.51], [-12.03, 16.57, 7.76], [2.0, 4.08, 7.08], [2.0, 2.85, 9.21], [-0.0, 1.43, 9.32], [-12.02, 16.99, 11.32], [2.0, 4.22, 11.28], [2.0, 2.83, 13.3], [0.0, 1.42, 13.3], [0.0, 0.0, 15.31], [2.0, 4.25, 15.31], [2.0, 2.83, 17.31], [0.0, 1.42, 17.31], [-12.02, 16.99, 19.29], [2.01, 4.23, 19.34], [2.01, 2.85, 21.4], [-0.01, 1.44, 21.3], [-12.04, 16.6, 22.87], [2.0, 4.07, 23.53], [-0.0, 5.24, 7.76], [-2.01, 4.08, 7.08], [-2.0, 2.85, 9.21], [-0.0, 7.09, 9.32], [0.0, 5.65, 11.32], [-2.0, 4.22, 11.28], [-2.0, 2.83, 13.3], [-0.0, 7.08, 13.3], [-0.0, 5.67, 15.31], [-2.0, 4.25, 15.31], [-2.0, 2.83, 17.31], [0.0, 7.08, 17.31], [0.0, 5.65, 19.29], [-2.0, 4.23, 19.33], [-2.01, 2.86, 21.38], [-0.0, 7.09, 21.3], [-0.0, 5.26, 22.86], [-2.03, 4.1, 23.49], [-1.87, 8.54, 37.72], [-0.21, 5.24, 37.13], [-2.32, 6.73, 35.76], [-3.22, 9.5, 35.58], [0.01, 7.21, 34.24], [-3.68, 7.69, 33.62], [-0.46, 5.44, 30.73], [-2.17, 8.73, 30.03], [-0.09, 7.19, 28.72], [0.96, 4.54, 28.59], [-2.36, 6.74, 27.13], [1.29, 6.31, 26.57], [-12.55, 16.09, 37.72], [-10.9, 12.8, 37.13], [-13.0, 14.28, 35.76], [2.12, 5.72, 35.58], [-10.68, 14.76, 34.24], [1.66, 3.92, 33.62], [-11.21, 13.01, 30.64], [3.25, 4.96, 30.12], [-10.65, 14.85, 28.74], [-9.87, 11.94, 28.55], [-13.0, 14.32, 27.25], [-9.31, 13.78, 26.67], [-7.21, 12.32, 37.72], [-5.55, 9.02, 37.13], [-7.66, 10.51, 35.76], [-8.57, 13.28, 35.58], [-5.33, 10.99, 34.24], [-9.02, 11.47, 33.62], [-5.81, 9.18, 30.71], [-7.51, 12.48, 30.02], [-5.43, 10.94, 28.72], [-4.5, 8.17, 28.54], [-7.73, 10.52, 27.14], [-3.98, 10.04, 26.66], [-3.87, 5.7, 37.72], [-2.22, 2.41, 37.13], [-4.32, 3.89, 35.76], [-5.23, 6.66, 35.58], [-1.99, 4.37, 34.24], [-5.68, 4.86, 33.62], [-2.54, 2.64, 30.64], [-4.11, 5.89, 30.1], [-1.97, 4.47, 28.73], [-1.18, 1.57, 28.56], [-4.31, 3.93, 27.22], [-0.58, 3.41, 26.69], [-14.56, 13.26, 37.72], [-12.9, 9.96, 37.13], [-15.01, 11.45, 35.76], [0.11, 2.89, 35.58], [-12.68, 11.93, 34.24], [-0.34, 1.08, 33.62], [-13.13, 10.14, 30.73], [1.17, 2.12, 30.05], [-12.79, 11.91, 28.73], [-11.75, 9.24, 28.57], [-15.08, 11.46, 27.16], [-11.44, 11.03, 26.58], [-9.21, 9.48, 37.72], [-7.56, 6.19, 37.13], [-9.66, 7.67, 35.76], [-10.57, 10.44, 35.58], [-7.34, 8.15, 34.24], [-11.03, 8.64, 33.62], [-7.88, 6.4, 30.62], [-9.46, 9.66, 30.1], [-7.33, 8.24, 28.7], [-6.41, 5.48, 28.55], [-9.68, 7.68, 27.21], [-6.03, 7.22, 26.54]], "relaxed_positions_A": [[-12.03, 10.91, 7.76], [-10.02, 15.41, 7.08], [-10.02, 14.18, 9.21], [-12.02, 12.76, 9.32], [-12.02, 11.32, 11.32], [-10.02, 15.56, 11.28], [-10.02, 14.17, 13.3], [-12.02, 12.75, 13.3], [-12.02, 11.33, 15.31], [-14.03, 9.92, 15.31], [-10.02, 14.17, 17.31], [-12.02, 12.75, 17.31], [-12.02, 11.33, 19.31], [-10.02, 15.57, 19.33], [-10.02, 14.21, 21.4], [-12.02, 12.78, 21.31], [-12.02, 10.95, 22.89], [-10.04, 15.46, 23.52], [-4.01, 10.91, 7.76], [-6.01, 9.75, 7.08], [-6.01, 8.52, 9.21], [-8.02, 7.09, 9.32], [-4.01, 11.32, 11.32], [-6.01, 9.89, 11.28], [-6.01, 8.5, 13.3], [-8.01, 7.08, 13.3], [-8.01, 5.67, 15.31], [-6.01, 9.92, 15.31], [-6.01, 8.5, 17.31], [-8.01, 7.08, 17.31], [-4.01, 11.33, 19.3], [-6.02, 9.9, 19.33], [-6.02, 8.53, 21.4], [-8.02, 7.1, 21.31], [-4.02, 10.93, 22.88], [-6.02, 9.76, 23.53], [-8.02, 10.91, 7.76], [-10.02, 9.75, 7.08], [-10.02, 8.52, 9.21], [-8.02, 12.76, 9.32], [-8.01, 11.32, 11.32], [-10.02, 9.89, 11.28], [-10.02, 8.5, 13.3], [-8.01, 12.75, 13.3], [-8.01, 11.33, 15.31], [-10.02, 9.92, 15.31], [-10.02, 8.5, 17.31], [-8.01, 12.75, 17.31], [-8.02, 11.33, 19.31], [-10.02, 9.9, 19.33], [-10.02, 8.52, 21.39], [-8.03, 12.77, 21.32], [-8.03, 10.93, 22.9], [-10.03, 9.74, 23.53], [-4.01, 5.24, 7.76], [-2.01, 9.75, 7.08], [-2.0, 8.52, 9.21], [-4.01, 7.09, 9.32], [-4.01, 5.65, 11.32], [-2.0, 9.89, 11.28], [-2.0, 8.5, 13.3], [-4.01, 7.08, 13.3], [-4.01, 5.67, 15.31], [-6.01, 4.25, 15.31], [-2.0, 8.5, 17.31], [-4.01, 7.08, 17.31], [-4.01, 5.66, 19.3], [-2.01, 9.9, 19.33], [-2.01, 8.53, 21.4], [-4.02, 7.11, 21.3], [-4.04, 5.28, 22.87], [-2.01, 9.75, 23.54], [-12.03, 16.57, 7.76], [2.0, 4.08, 7.08], [2.0, 2.85, 9.21], [-0.0, 1.43, 9.32], [-12.02, 16.99, 11.32], [2.0, 4.22, 11.28], [2.0, 2.83, 13.3], [0.0, 1.42, 13.3], [0.0, 0.0, 15.31], [2.0, 4.25, 15.31], [2.0, 2.83, 17.31], [0.0, 1.42, 17.31], [-12.03, 17.0, 19.3], [2.0, 4.23, 19.34], [2.0, 2.86, 21.41], [-0.02, 1.45, 21.31], [-12.06, 16.62, 22.9], [1.98, 4.09, 23.54], [-0.0, 5.24, 7.76], [-2.01, 4.08, 7.08], [-2.0, 2.85, 9.21], [-0.0, 7.09, 9.32], [0.0, 5.65, 11.32], [-2.0, 4.22, 11.28], [-2.0, 2.83, 13.3], [0.0, 7.08, 13.3], [0.0, 5.67, 15.31], [-2.0, 4.25, 15.31], [-2.0, 2.83, 17.31], [0.0, 7.08, 17.31], [-0.0, 5.66, 19.3], [-2.01, 4.24, 19.33], [-2.02, 2.87, 21.39], [-0.01, 7.1, 21.31], [-0.02, 5.27, 22.88], [-2.04, 4.11, 23.51], [-1.73, 8.45, 37.72], [-0.08, 5.15, 37.13], [-2.18, 6.64, 35.76], [-3.09, 9.41, 35.58], [0.14, 7.12, 34.24], [-3.55, 7.6, 33.62], [-0.52, 5.46, 30.78], [-2.15, 8.73, 30.14], [-0.04, 7.25, 28.82], [0.88, 4.48, 28.67], [-2.37, 6.76, 27.26], [1.34, 6.27, 26.7], [-12.42, 16.0, 37.72], [-10.77, 12.71, 37.13], [-12.87, 14.19, 35.76], [2.25, 5.63, 35.58], [-10.54, 14.67, 34.24], [1.79, 3.83, 33.62], [-11.2, 13.01, 30.79], [3.21, 4.95, 30.17], [-10.72, 14.79, 28.83], [-9.83, 12.02, 28.66], [-13.06, 14.32, 27.3], [-9.34, 13.79, 26.7], [-7.08, 12.23, 37.72], [-5.42, 8.93, 37.13], [-7.53, 10.42, 35.76], [-8.44, 13.18, 35.58], [-5.2, 10.9, 34.24], [-8.89, 11.38, 33.62], [-5.87, 9.22, 30.76], [-7.49, 12.5, 30.15], [-5.39, 11.01, 28.81], [-4.48, 8.25, 28.62], [-7.74, 10.55, 27.27], [-4.0, 10.06, 26.69], [-3.74, 5.61, 37.72], [-2.08, 2.32, 37.13], [-4.19, 3.8, 35.76], [-5.1, 6.57, 35.58], [-1.86, 4.28, 34.24], [-5.55, 4.77, 33.62], [-2.53, 2.63, 30.78], [-4.14, 5.9, 30.14], [-2.03, 4.41, 28.82], [-1.14, 1.64, 28.67], [-4.37, 3.94, 27.27], [-0.62, 3.41, 26.72], [-14.42, 13.17, 37.72], [-12.77, 9.87, 37.13], [-14.87, 11.36, 35.76], [0.25, 2.8, 35.58], [-12.55, 11.84, 34.24], [-0.21, 0.99, 33.62], [-13.2, 10.17, 30.79], [1.19, 2.12, 30.18], [-12.73, 11.97, 28.85], [-11.83, 9.18, 28.65], [-15.07, 11.49, 27.29], [-11.39, 11.01, 26.71], [-9.08, 9.39, 37.72], [-7.43, 6.1, 37.13], [-9.53, 7.58, 35.76], [-10.44, 10.35, 35.58], [-7.2, 8.06, 34.24], [-10.9, 8.55, 33.62], [-7.87, 6.39, 30.76], [-9.49, 9.66, 30.14], [-7.39, 8.17, 28.79], [-6.47, 5.43, 28.64], [-9.73, 7.7, 27.26], [-6.0, 7.2, 26.66]], "largest_force_eV_per_A": 0.07}, "notes_on_the_results": {"warnings": ["WTe₂ has few states at its Fermi level, which its faces, strain or doping can therefore move, and it's calculated without spin–orbit coupling."]}, "run_times": ["structure search with the learned potential PET-MAD and D3 (180 atoms): 287 s on 16 vCPUs (AMD EPYC).", "r²SCAN+rVV10 potentials and edges of a bulk crystal in our DFT code (2 atoms): 4 s on 16 vCPUs (AMD EPYC).", "HSE06 band edges of a bulk crystal in our DFT code (2 atoms): 6 s on 16 vCPUs (AMD EPYC).", "r²SCAN+rVV10 relaxation of a slab in our DFT code, 3 runs (72 to 180 atoms): 60 to 1,729 s each on 16 vCPUs (Intel Xeon).", "r²SCAN+rVV10 single point of a slab in our DFT code (180 atoms): 484 s on 60 vCPUs (AMD EPYC).", "r²SCAN+rVV10 single point of a slab in our DFT code, 2 runs (72 to 108 atoms): 205 to 347 s each on 16 vCPUs (Intel Xeon)."]}